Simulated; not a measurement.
{"property": "how strain changes a point defect's energies", "host": "4H-SiC", "formula": "SiC", "defect": "Tc on a site of Si", "symbol": "Tc_Si", "method": "Plane-wave PAW DFT, in a supercell of 400 sites with one k-point at Γ, Gaussian smearing of 0.01 eV and no symmetry, at 0 K and without vibrations, dispersion or spin–orbit coupling. Each charge starts from its own lowest site, structure and spin, which a search of many sites, rebonded shapes and random moves had found in r²SCAN and HSE06, without strain. HSE06 relaxed the atoms to 0.005 eV/Å without strain, and to 0.01 at each strain of the series. DD-r²SCAN and r²SCAN each moved the atoms again, without strain. Each method has its own lattice and elastic constants, and its cutoff's middle is 390 eV in HSE06, 570 eV in DD-r²SCAN and 570 eV in r²SCAN. DD-r²SCAN is a dielectric-dependent global hybrid on r²SCAN, whose 15.1% of exact exchange is the inverse of r²SCAN's optical permittivity. G₀W₀ gives only the slope of the host's gap, on r²SCAN's orbitals and lattice and among 6×6×2 k-points. Each relaxed cell was searched for lower electronic states, with an open shell's net spin held. A strained one starts from the unstrained structure and magnetic order, so another form may come lower under strain. Dipoles come from the stress less the perfect supercell's, averaged over the defect's own symmetry. Charged formation energies have Kumagai and Oba's correction, with r²SCAN's static permittivity and its slope in the strain. Their dipoles take the band edge's own slope, in place of the program's estimated offset.", "known_error": "Against measurements, and as a share of their mean size, HSE06 missed the volumes of 12 dopants in Si, Ge, GaAs and diamond by 20% on average, the pressure shifts of 16 levels in Si, Ge, GaAs and InP by 19%, and the traceless dipoles of 6 defects in Si and diamond by 26%, with every clear sign right. Most of those levels' shifts are largely the band's own. No other host was checked, and so no oxide or nitride.", "definitions": "Strain and stress are positive in tension. The conventional cell's a lies along x and its b in the plane of x and y, and tensors are listed as xx, yy, zz, yz, xz and xy. The elastic dipole is minus the formation energy's slope in the strain, with the atoms' chemical potentials fixed. The relaxation volume is that energy's slope in the pressure, where 1 Å³ is 6.24 meV/GPa. It's the crystal's change of volume at a fixed number of sites. An atom's listed neighbours are only its nearest, and may leave out bonds that are over about a tenth longer. A charged defect's values depend on where its electrons go, and have the Fermi level tied to the valence band's top unless they name the conduction band. Where a strain splits either edge, dipoles and slopes take its mean, while the series takes the highest valence state and the lowest conduction one. Under biaxial strain the crystal is a film on the named plane with a free face, and under uniaxial stress a bar along the named direction with free sides, both by linear elasticity. Slopes are for the printed orientation under each equivalent plane or direction. The series takes at each sign the one that lowers the energy most, as if the defect could turn. Each charge is oriented and turned by itself, so the difference of two charges' printed slopes needn't be a level's. The values hold only for the printed form and its copies under the host's symmetry. Any form on an unlike site or along an unlike bond (basal instead of along c, or the reverse) wasn't strained, though it can lie close in energy and have slopes of the other sign.", "notes": [], "host_crystal": {"space_group": "P6_3mc", "a_b_c_Å": {"HSE06": [3.073, 3.073, 10.056], "DD-r²SCAN": [3.069, 3.069, 10.048], "r²SCAN": [3.078, 3.078, 10.077]}, "volume_per_atom_Å3": {"HSE06": 10.28, "DD-r²SCAN": 10.25, "r²SCAN": 10.33}, "bulk_modulus_GPa": {"HSE06": 233, "DD-r²SCAN": 235, "r²SCAN": 227}, "elastic_constants_in_HSE06_GPa": {"C11": 528, "C12": 115, "C13": 58, "C33": 577, "C44": 171, "C66": 207}, "band_gap_eV": {"HSE06": 3.15, "DD-r²SCAN": 3.51, "r²SCAN": 2.61}, "gap_under_pressure_meV_per_GPa": {"HSE06": 2.4, "DD-r²SCAN": 3.0, "r²SCAN": 2.3, "G₀W₀": 4.4}, "dipole_to_add_per_unit_charge_for_the_conduction_band_in_HSE06_eV": [-2.6, -2.6, 6.7, 0.0, 0.0, 0.0]}, "states": [{"charge": 1, "net_spin_μB": 2, "structure_in_HSE06": {"point_group_within_0.04_Å": "3m", "in_words": "One Tc has 4 C at 1.97 to 1.99 Å, and lies on a site of Si, which in the perfect crystal has 4 neighbours at a mean 1.88 Å. The largest moments, in μB, are 1.48 on Tc.", "nearest_atoms_Å": ["Tc 0.00 0.00 0.00", "C 0.00 -1.87 -0.60", "C -1.62 0.94 -0.60", "C 1.62 0.94 -0.60", "C 0.00 0.00 1.99"]}, "Bader_charges_and_volumes_in_HSE06": "Tc +1.29 e and 12.7 Å³; the perfect host's C -2.87 e and 16.3 Å³; the perfect host's Si +2.87 e and 4.3 Å³", "elastic_dipole_eV": {"HSE06": [9.7, 9.7, 2.9, 0.0, 0.0, 0.0], "DD-r²SCAN": [10.1, 10.1, 3.2, 0.0, 0.0, 0.0], "r²SCAN": [10.0, 10.0, 3.2, 0.0, 0.0, 0.0]}, "relaxation_volume_Å3": {"HSE06": 5.1, "DD-r²SCAN": 5.3, "r²SCAN": 5.5}, "relaxation_volume_with_the_Fermi_level_at_the_conduction_band_Å3": {"HSE06": 5.5, "DD-r²SCAN": 5.8, "r²SCAN": 5.8}, "slopes_of_the_formation_energy": {"meV_per_%_of_biaxial_strain": {"(0 0 1)": {"HSE06": -188, "DD-r²SCAN": -196, "r²SCAN": -195}}, "meV_per_%_of_strain_under_uniaxial_stress": {"[1 0 0], [1 1 0], [0 1 0]": {"HSE06": -74, "DD-r²SCAN": -78, "r²SCAN": -78}}}}, {"charge": 0, "net_spin_μB": 1, "structure_in_HSE06": {"point_group_within_0.04_Å": "m", "in_words": "One Tc has 4 C at 1.98 to 2.04 Å, and lies on a site of Si, which in the perfect crystal has 4 neighbours at a mean 1.88 Å. The largest moments, in μB, are 0.78 on Tc.", "nearest_atoms_Å": ["Tc 0.00 0.00 0.00", "C -1.64 0.95 -0.55", "C 0.04 -1.91 -0.57", "C 1.67 0.93 -0.57", "C 0.01 0.00 2.04"]}, "Bader_charges_and_volumes_in_HSE06": "Tc +1.12 e and 13.2 Å³", "elastic_dipole_eV": {"HSE06": [10.5, 9.3, 6.6, 0.6, -1.0, -1.0], "DD-r²SCAN": [10.9, 9.7, 6.9, 0.6, -1.0, -1.0], "r²SCAN": [10.5, 9.4, 6.7, 0.6, -1.0, -1.0]}, "relaxation_volume_Å3": {"HSE06": 6.1, "DD-r²SCAN": 6.2, "r²SCAN": 6.3}, "slopes_of_the_formation_energy": {"meV_per_%_of_biaxial_strain": {"(0 0 1)": {"HSE06": -185, "DD-r²SCAN": -193, "r²SCAN": -188}}, "meV_per_%_of_strain_under_uniaxial_stress": {"[1 0 0], [0 1 0]": {"HSE06": -80, "DD-r²SCAN": -84, "r²SCAN": -82}, "[1 1 0]": {"HSE06": -59, "DD-r²SCAN": -63, "r²SCAN": -61}}}}, {"charge": -1, "net_spin_μB": 0, "structure_in_HSE06": {"point_group_within_0.1_Å": "3m", "in_words": "One Tc has 4 C at 2.02 Å, and lies on a site of Si, which in the perfect crystal has 4 neighbours at a mean 1.89 Å.", "nearest_atoms_Å": ["Tc 0.00 0.00 0.00", "C -1.63 0.94 -0.72", "C 0.00 -1.88 -0.72", "C 1.63 0.94 -0.72", "C 0.00 0.00 2.02"]}, "Bader_charges_and_volumes_in_HSE06": "Tc +0.92 e and 13.9 Å³", "elastic_dipole_eV": {"HSE06": [8.6, 8.6, 12.4, 0.0, 0.0, 0.0], "DD-r²SCAN": [9.0, 9.0, 12.9, 0.0, 0.0, 0.0], "r²SCAN": [8.4, 8.4, 11.9, 0.0, 0.0, 0.0]}, "relaxation_volume_Å3": {"HSE06": 6.8, "DD-r²SCAN": 7.0, "r²SCAN": 6.8}, "relaxation_volume_with_the_Fermi_level_at_the_conduction_band_Å3": {"HSE06": 6.4, "DD-r²SCAN": 6.5, "r²SCAN": 6.4}, "slopes_of_the_formation_energy": {"meV_per_%_of_biaxial_strain": {"(0 0 1)": {"HSE06": -147, "DD-r²SCAN": -156, "r²SCAN": -147}}, "meV_per_%_of_strain_under_uniaxial_stress": {"[1 0 0], [1 1 0], [0 1 0]": {"HSE06": -58, "DD-r²SCAN": -62, "r²SCAN": -59}}}}], "levels": [{"transition": "(+1/0)", "above_the_valence_band_eV": {"HSE06": 1.62, "DD-r²SCAN": 1.85, "r²SCAN": 1.37}, "growth_of_its_distance_from_the_valence_band_meV_per_GPa": {"HSE06": 6, "DD-r²SCAN": 6, "r²SCAN": 5}, "growth_of_its_distance_from_the_conduction_band_meV_per_GPa": {"HSE06": -4, "DD-r²SCAN": -3, "r²SCAN": -3}}, {"transition": "(0/-1)", "notes": ["These charges' lowest forms are different centres, on unlike sites. So this level and its shifts hold only if the defect can move from one to the other."], "above_the_valence_band_eV": {"HSE06": 2.38, "DD-r²SCAN": 2.58, "r²SCAN": 1.95}, "growth_of_its_distance_from_the_valence_band_meV_per_GPa": {"HSE06": 5, "DD-r²SCAN": 5, "r²SCAN": 3}, "growth_of_its_distance_from_the_conduction_band_meV_per_GPa": {"HSE06": -2, "DD-r²SCAN": -2, "r²SCAN": -1}}], "agreement_of_the_methods": "Each of the defect's volumes and slopes has 3 methods. Of the 14 that aren't close to zero, they agree on every sign, and their range is a median 5% of the largest size. They agree on the order of the charges' volumes.", "series_in_HSE06": {"hydrostatic_pressure": {"volume_change_%": [-1.5, 0.0, 1.5], "pressure_GPa": [3.6, 0.0, -3.38], "band_gap_eV": [3.154, 3.146, 3.137], "charge_+1": {"change_in_formation_energy_meV": [113, 0, -109], "the_same_at_the_conduction_band_meV": [121, 0, -118], "mean_distance_from_Tc_to_its_4_nearest_C_Å": [1.964, 1.972, 1.979]}, "charge_0": {"change_in_formation_energy_meV": [134, 0, -130], "mean_distance_from_Tc_to_its_4_nearest_C_Å": [1.994, 2.001, 2.009]}, "charge_-1": {"change_in_formation_energy_meV": [150, 0, -146], "mean_distance_from_Tc_to_its_4_nearest_C_Å": [2.011, 2.019, 2.027]}, "(+1/0)_above_the_valence_band_eV": [1.636, 1.615, 1.595], "(0/-1)_between_different_centres_above_the_valence_band_eV": [2.399, 2.382, 2.366]}, "biaxial_strain_on_(0 0 1)": {"strain_%": [-2.0, -1.0, 0.0, 1.0, 2.0], "stress_GPa": [-13.71, -6.58, 0.0, 6.06, 11.62], "volume_change_per_unit_strain": 1.8, "band_gap_eV": [2.986, 3.073, 3.146, 3.145, 3.042], "rise_of_the_valence_top_beyond_its_mean_slope_meV": [14, 3, 0, 62, 158], "charge_+1": {"change_in_formation_energy_meV": [385, 191, 0, -127, -221], "the_same_at_the_conduction_band_meV": [225, 118, 0, -128, -325], "mean_distance_from_Tc_to_its_4_nearest_C_Å": [1.953, 1.962, 1.972, 1.981, 1.991]}, "charge_0": {"change_in_formation_energy_meV": [367, 185, 0, -184, -366], "mean_distance_from_Tc_to_its_4_nearest_C_Å": [1.98, 1.991, 2.001, 2.012, 2.023]}, "charge_-1": {"change_in_formation_energy_meV": [274, 142, 0, -209, -451], "mean_distance_from_Tc_to_its_4_nearest_C_Å": [2.001, 2.009, 2.019, 2.028, 2.038]}, "(+1/0)_above_the_valence_band_eV": [1.597, 1.609, 1.615, 1.558, 1.47], "(0/-1)_between_different_centres_above_the_valence_band_eV": [2.289, 2.34, 2.382, 2.357, 2.297]}, "uniaxial_stress_along_[1 0 0]_unless_another_is_named": {"strain_%": [-1.0, 0.0, 1.0], "stress_GPa": [-5.12, 0.0, 4.87], "volume_change_per_unit_strain": 0.71, "band_gap_eV": [3.04, 3.146, 3.068], "rise_of_the_valence_top_beyond_its_mean_slope_meV": [55, 0, 50], "charge_+1": {"change_in_formation_energy_meV": [127, 0, -28], "the_same_at_the_conduction_band_meV": [21, 0, -106], "mean_distance_from_Tc_to_its_4_nearest_C_Å": [1.968, 1.972, 1.976]}, "charge_0": {"direction": ["[1 1 0]", null, "[1 0 0]"], "change_in_formation_energy_meV": [56, 0, -83], "mean_distance_from_Tc_to_its_4_nearest_C_Å": [1.997, 2.001, 2.006]}, "charge_-1": {"change_in_formation_energy_meV": [0, 0, -110], "mean_distance_from_Tc_to_its_4_nearest_C_Å": [2.015, 2.019, 2.023]}, "(+1/0)_above_the_valence_band_eV": [1.545, 1.615, 1.56], "(0/-1)_between_different_centres_above_the_valence_band_eV": [2.326, 2.382, 2.356]}}, "run_times": ["HSE06 relaxation and search for lower states of the perfect supercell, in the DFT code (400 atoms): 36 s on one H200.", "HSE06 relaxation and search for lower states, in the DFT code, 3 runs (400 atoms): 2,155 to 5,378 s each on 16 vCPUs (AMD EPYC 9755, Intel Xeon).", "HSE06 relaxations and searches for lower states under strain of the perfect supercell, in the DFT code, 3 runs (400 atoms): 63 to 113 s each on one H200.", "HSE06 relaxations and searches for lower states under strain, in the DFT code, 3 runs (400 atoms): 23,318 to 26,459 s each on 16 vCPUs (Intel Xeon).", "HSE06 relaxations and searches for lower states under strain of the perfect supercell, in the DFT code (400 atoms): 61 s on one H100.", "DD-r²SCAN relaxation and search for lower states of the perfect supercell, in the DFT code (400 atoms): 55 s on one H200.", "DD-r²SCAN relaxation and search for lower states, in the DFT code, 3 runs (400 atoms): 62 to 124 s each on one H100.", "r²SCAN relaxation and search for lower states of the perfect supercell, in the DFT code (400 atoms): 135 s on 16 vCPUs (AMD EPYC).", "r²SCAN relaxation and search for lower states, in the DFT code, 3 runs (400 atoms): 304 to 617 s each on 16 vCPUs (AMD EPYC, Intel Xeon)."]}